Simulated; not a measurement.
{"formula": "SrAlCmO4", "space_group": "I4mm", "property": "orbital make-up of the electronic states", "method": {"name": "r²SCAN, with Löwdin's projections of the states", "program": "our DFT code", "known_error": "In our tests on 61 crystals, our DFT code and VASP agreed within 0.05 eV on a centre and 1 point on a share nine times in ten, but another choice of orbitals often changes a share by 10 to 60% of itself, and typically moves a centre by 0.1 eV, or by 0.3 for an early metal's d and 0.7 for a metal's p."}, "notes": ["Our DFT code projects the states on free atoms' orbitals, made orthogonal by Löwdin's method, and our own script averages over energy, so counts and shares are approximate.", "A shell's centre is the mean energy of the middle 80% of its filled states, over all its element's atoms, and its marks are the means around their 10% and 90% points. Its count includes its share of the bonds, so a formally empty shell has one too.", "What a shell has below the lowest energy that is counted, as in the 2s bands of N, O and F, is left out, so its count can be short.", "Energies are from the valence-band top, and states are counted down to −12 eV. A shell may have gaps between its marks, so its centre is a mean and needn't be a level. Weight in a distant band can pull a mark far out, and the centre too.", "In reality the 5f states of Cm are much changed by spin–orbit coupling and by correlation, which are left out, so their figures are only a rough guide.", "The shares of the highest filled and the lowest empty state are means over any states that are degenerate with them. Those within 0.3 eV can differ, since a flatter band nearby can outweigh that state.", "The rest of the states lies in shells that aren't named, such as most elements' outer s, or in no orbital, as between the atoms. Most metals' empty p shells aren't projected on, so their neighbours' counts and shares take in part of that weight.", "The empty d shell of Sr is projected on for the shares, and not for the counts.", "The d shells of Sr and Cm are wide enough to take in part of the neighbours' states, so their weight in the filled states can be too high.", "The remaining notes are on the crystal's structure and ground state.", "Nearly all the compounds of Cm from which the hull is built are copies of like elements' compounds, so a missing competing phase is likelier than usual.", "The gap in r²SCAN is typically 20 to 30% too narrow, by our tests.", "With spin–orbit coupling a gap in r²SCAN is usually too narrow, so it needn't be nearer the real one than the gap without.", "r²SCAN can choose the wrong magnetic order, or give one to a crystal that really has none."], "structure": {"cell": {"a": 3.731, "c": 12.317}, "sites": [["Sr", "2a", 0, 0, 0], ["Al", "2a", 0, 0, 0.3595], ["Cm", "2a", 0, 0, 0.7156], ["O", "2a", 0, 0, 0.1955], ["O", "2a", 0, 0, 0.5213], ["O", "4b", 0, 0.5, 0.3496]], "relaxed_in": "r²SCAN", "starting_structure": "a guess, made by putting other elements into another crystal's structure, with its cell estimated from like compounds, by learned potentials and a fit to DFT's volumes"}, "values": {"filled_shells": {"Al 3p": {"electrons_per_atom": 0.7, "centre_eV": -4.07, "lower_mark_eV": -5.7, "upper_mark_eV": -2.1}, "Cm 6d": {"electrons_per_atom": 1.2, "centre_eV": -2.69, "lower_mark_eV": -4.7, "upper_mark_eV": -1.0}, "Cm 5f": {"electrons_per_atom": 7.1, "centre_eV": -1.05, "lower_mark_eV": -2.2, "upper_mark_eV": -0.4}, "O 2p": {"electrons_per_atom": 5.1, "centre_eV": -2.34, "lower_mark_eV": -4.8, "upper_mark_eV": -0.7}}, "shares_within_0.3_eV_of_the_valence_band_top_percent": {"O 2p": 52, "Cm 5f": 43, "Cm 6d": 2, "Sr 4d": 1, "the rest": 1}, "shares_within_0.3_eV_of_the_conduction_band_bottom_percent": {"Cm 5f": 48, "Cm 6d": 33, "Sr 4d": 13, "O 2p": 4, "the rest": 3}, "shares_of_the_highest_filled_state_percent": {"O 2p": 59, "Cm 5f": 38, "Cm 6d": 2, "the rest": 1}, "shares_of_the_lowest_empty_state_percent": {"Cm 6d": 43, "Cm 5f": 29, "Sr 4d": 22, "O 2p": 3, "the rest": 4}}, "ground_state": {"method": "r²SCAN", "program": "our DFT code", "energy_above_hull_meV_per_atom": 3, "magnetic_order": "antiferromagnetic"}, "run_times": {"this_property": ["Our DFT code, r²SCAN single point with density of states, 2 runs (14 atoms, 5×5×5 k-mesh, 1,584-point k-mesh for the density of states, spin-polarised): 54 to 60 s each on 16 vCPUs (Intel Xeon).", "Of these, the runs added for the analysis of the shells (methods run: r²SCAN) used 16 vCPU-minutes.", "Of these, the runs added for the analysis of the band edges (methods run: r²SCAN) used 14 vCPU-minutes.", "A calculation may also rest on runs that weren't added for it."]}}